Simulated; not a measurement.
{"property": "how strain changes a point defect's energies", "host": "zinc-blende InP", "formula": "InP", "defect": "S on a site of P", "symbol": "S_P", "method": "Plane-wave PAW DFT, in a supercell of 256 sites with one k-point away from Γ, Gaussian smearing of 0.01 eV and no symmetry, at 0 K and without vibrations, dispersion or spin–orbit coupling. Each charge starts from its own lowest site, structure and spin, which a search of many sites, rebonded shapes and random moves had found in r²SCAN and HSE06, without strain and with an older build. HSE06 relaxed the atoms to 0.005 eV/Å without strain, and to 0.01 at each strain of the series. DD-r²SCAN and r²SCAN each moved the atoms again, without strain. Each method has its own lattice and elastic constants, and its cutoff's middle is 390 eV in HSE06, 450 eV in DD-r²SCAN and 450 eV in r²SCAN. DD-r²SCAN is a dielectric-dependent global hybrid on r²SCAN, whose 10.3% of exact exchange is the inverse of r²SCAN's optical permittivity. Each relaxed cell was searched for lower electronic states. A strained one starts from the unstrained structure and magnetic order, so another form may come lower under strain. Dipoles come from the stress less the perfect supercell's, averaged over the defect's own symmetry. Charged formation energies have Kumagai and Oba's correction, with r²SCAN's static permittivity and its slope in the strain. Their dipoles take the band edge's own slope, in place of the program's estimated offset.", "known_error": "Against measurements, and as a share of their mean size, HSE06 missed the volumes of 12 dopants in Si, Ge, GaAs and diamond by 20% on average, the pressure shifts of 16 levels in Si, Ge, GaAs and InP by 19%, and the traceless dipoles of 6 defects in Si and diamond by 26%, with every clear sign right. Most of those levels' shifts are largely the band's own. No other host was checked, and so no oxide or nitride.", "definitions": "Strain and stress are positive in tension. The conventional cell's a lies along x and its b in the plane of x and y, and tensors are listed as xx, yy, zz, yz, xz and xy. The elastic dipole is minus the formation energy's slope in the strain, with the atoms' chemical potentials fixed. The relaxation volume is that energy's slope in the pressure, where 1 Å³ is 6.24 meV/GPa. It's the crystal's change of volume at a fixed number of sites. An atom's listed neighbours are only its nearest, and may leave out bonds that are over about a tenth longer. A charged defect's values depend on where its electrons go, and have the Fermi level tied to the valence band's top unless they name the conduction band. Where a strain splits either edge, dipoles and slopes take its mean, while the series takes the highest valence state and the lowest conduction one. Under biaxial strain the crystal is a film on the named plane with a free face, and under uniaxial stress a bar along the named direction with free sides, both by linear elasticity.", "notes": [], "host_crystal": {"space_group": "F-43m", "a_b_c_Å": {"HSE06": [5.902, 5.902, 5.902], "DD-r²SCAN": [5.892, 5.892, 5.892], "r²SCAN": [5.907, 5.907, 5.907]}, "volume_per_atom_Å3": {"HSE06": 25.7, "DD-r²SCAN": 25.57, "r²SCAN": 25.76}, "bulk_modulus_GPa": {"HSE06": 69, "DD-r²SCAN": 71, "r²SCAN": 68}, "elastic_constants_in_HSE06_GPa": {"C11": 100, "C12": 54, "C44": 47}, "band_gap_eV": {"HSE06": 1.36, "DD-r²SCAN": 1.53, "r²SCAN": 1.03}, "gap_under_pressure_meV_per_GPa": {"HSE06": 88.5, "DD-r²SCAN": 87.7, "r²SCAN": 85.5}, "dipole_to_add_per_unit_charge_for_the_conduction_band_in_HSE06_eV": [6.1, 6.1, 6.1, 0.0, 0.0, 0.0]}, "states": [{"charge": 1, "net_spin_μB": 0, "structure_in_HSE06": {"point_group_within_0.04_Å": "-43m", "in_words": "One S has 4 In at 2.65 Å, and lies on a site of P, which in the perfect crystal has 4 neighbours at a mean 2.56 Å.", "nearest_atoms_Å": ["S 0.00 0.00 0.00", "In 1.53 -1.53 -1.53", "In -1.53 1.53 -1.53", "In -1.53 -1.53 1.53", "In 1.53 1.53 1.53"]}, "Bader_charges_and_volumes_in_HSE06": "S -1.01 e and 30.7 Å³; the perfect host's In +0.99 e and 21.4 Å³; the perfect host's P -0.99 e and 30.0 Å³", "elastic_dipole_eV": {"HSE06": [1.1, 1.1, 1.1, 0.0, 0.0, 0.0], "DD-r²SCAN": [1.1, 1.1, 1.1, 0.0, 0.0, 0.0], "r²SCAN": [1.2, 1.2, 1.2, 0.0, 0.0, 0.0]}, "relaxation_volume_Å3": {"HSE06": 2.6, "DD-r²SCAN": 2.5, "r²SCAN": 2.8}, "relaxation_volume_with_the_Fermi_level_at_the_conduction_band_Å3": {"HSE06": 16.8, "DD-r²SCAN": 16.6, "r²SCAN": 16.5}, "slopes_of_the_formation_energy": {"meV_per_%_of_biaxial_strain": {"(0 0 1)": {"HSE06": -11, "DD-r²SCAN": -10, "r²SCAN": -11}}, "meV_per_%_of_strain_under_uniaxial_stress": {"[1 1 0]": {"HSE06": -5, "DD-r²SCAN": -5, "r²SCAN": -5}}}}], "agreement_of_the_methods": "Each of the defect's volumes and slopes has 3 methods. Of the 3 that aren't close to zero, they agree on every sign, and their range is a median 5% of the largest size.", "series_in_HSE06": {"hydrostatic_pressure": {"volume_change_%": [-1.5, 0.0, 1.5], "pressure_GPa": [1.08, 0.0, -1.0], "band_gap_eV": [1.456, 1.364, 1.272], "charge_+1": {"change_in_formation_energy_meV": [17, 0, -17], "the_same_at_the_conduction_band_meV": [109, 0, -109], "mean_distance_from_S_to_its_4_nearest_In_Å": [2.636, 2.652, 2.667]}}, "biaxial_strain_on_(0 0 1)": {"strain_%": [-2.0, -1.0, 0.0, 1.0, 2.0], "stress_GPa": [-2.05, -0.99, 0.0, 0.94, 1.82], "volume_change_per_unit_strain": 0.93, "band_gap_eV": [1.398, 1.384, 1.364, 1.24, 1.119], "rise_of_the_valence_top_beyond_its_mean_slope_meV": [75, 36, 0, 66, 127], "what_spin–orbit_coupling_would_add_to_that_rise_meV": [-3, -2, 0, -21, -28], "charge_+1": {"change_in_formation_energy_meV": [90, 45, 0, 54, 100], "the_same_at_the_conduction_band_meV": [124, 65, 0, -71, -145], "mean_distance_from_S_to_its_4_nearest_In_Å": [2.632, 2.642, 2.652, 2.661, 2.672]}}, "uniaxial_stress_along_[1 1 0]": {"strain_%": [-1.0, 0.0, 1.0], "stress_GPa": [-0.97, 0.0, 0.94], "volume_change_per_unit_strain": 0.46, "band_gap_eV": [1.339, 1.364, 1.302], "rise_of_the_valence_top_beyond_its_mean_slope_meV": [51, 0, 32], "what_spin–orbit_coupling_would_add_to_that_rise_meV": [-18, 0, -8], "charge_+1": {"change_in_formation_energy_meV": [56, 0, 26], "the_same_at_the_conduction_band_meV": [31, 0, -36], "mean_distance_from_S_to_its_4_nearest_In_Å": [2.647, 2.652, 2.656]}}}, "run_times": ["HSE06 relaxation and search for lower states of the perfect supercell, in the DFT code (256 atoms): 72 s on one H200.", "HSE06 relaxation and search for lower states, in the DFT code (256 atoms): 73 s on one H100.", "HSE06 relaxations and searches for lower states under strain of the perfect supercell, in the DFT code, 3 runs (256 atoms): 112 to 225 s each on one H200.", "HSE06 relaxations and searches for lower states under strain, in the DFT code (256 atoms): 538 s on one H100.", "DD-r²SCAN relaxation and search for lower states of the perfect supercell, in the DFT code (256 atoms): 83 s on one H200.", "DD-r²SCAN relaxation and search for lower states, in the DFT code (256 atoms): 87 s on one H100.", "r²SCAN relaxation and search for lower states of the perfect supercell, in the DFT code (256 atoms): 167 s on 32 vCPUs (AMD EPYC).", "r²SCAN relaxation and search for lower states, in the DFT code (256 atoms): 244 s on 32 vCPUs (AMD EPYC 9755)."]}